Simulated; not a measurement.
{"title": "Diffusion of Nb through MoP, as an interstitial", "series": ["Guests in MoP, between the sites", "Nb in conducting borides, oxides and phosphides, between the sites"], "method": "Plane-wave PAW DFT in our DFT code, in a neutral periodic cell of the ideal crystal, of fixed size, at 0 K, with no zero-point energy or spin–orbit coupling. The learned potential PET-OMat-S 1.0 proposed starting structures, and gives none of the values. r²SCAN relaxed them with quicker settings: a 2×2×2 k-mesh, a smearing of 0.2 eV, coarser grids, larger cores for a host's late metals, and plane waves that fade out around 390 eV. r²SCAN's energies are single points at those structures, on a 5×5×5 mesh (interpolated from a coarser one) with that cutoff at 450 eV and a search for lower electronic and magnetic states, and are extrapolated from a smearing of 0.1 eV to none. PBEsol, RPBE and optB86b-vdW gave single points on the coarse mesh, with spin only where r²SCAN has moments and with those structures stretched to each one's own lattice, and take r²SCAN's correction for the mesh.", "search": "The potential found 15 forms and tried 108 paths between them. r²SCAN then made 31 relaxations, screened the saddles that could matter by single points, and made 26 climbing-image elastic bands, from bent starts. No saddle's vibrations were calculated. The search lets the guest push out a host atom that stays near, but adds no other defect to the ideal crystal. This is diffusion through the perfect lattice, while in a real film grain boundaries are often much faster.", "definitions": "The migration barrier is the highest saddle of the lowest path found on which the guest can travel without end, over the defect's lowest form. The highest saddle over the guest's own element is the solution energy plus the barrier. The guest comes from body-centred cubic Nb. A relaxation volume is by how much the defect would swell the crystal at a fixed shape (which the bulk modulus also assumes), and directions are on the conventional cell's three axes.", "known_errors": "Interstitials' barriers in compounds haven't been checked against measurements. In tests, a final mesh 1.6 times as dense moved 9 barriers by 0.01 eV on average (0.4% of their size, and 0.03 eV at most), and 21 vacancies' formation energies by 0.03 eV on average (1.4% of their size, and 0.13 eV at most). Cells of twice the size moved 14 barriers by 0.09 eV on average (3.0% of their size, and 0.39 eV at most), and 12 vacancies' formation energies by 0.07 eV on average (2.3% of their size, and 0.29 eV at most). VASP in our DFT code's place moved 7 barriers by 0.01 eV on average (0.3% of their size, and 0.02 eV at most), and 4 vacancies' formation energies by 0.01 eV on average (0.3% of their size, and 0.02 eV at most). The search can miss a lower path or form. Of 53 routes that a test searched again, twice as hard and with other potentials, 4 ended with a saddle or a resting form over 0.1 eV lower, and 2 with one that much higher, by up to 23% of the barrier. ", "host": {"name": "MoP", "structure": "WC type", "space_group": "P-6m2 (187)", "r²SCAN lattice constants, Å": [3.236, 3.236, 3.181], "r²SCAN bulk modulus, GPa": 233, "supercell": "128 sites, at least 12.73 Å from their images", "formation energy, eV per atom": {"r²SCAN": -0.71, "PBEsol": -0.76, "RPBE": -0.63, "optB86b-vdW": -0.69}, "r²SCAN mean Bader charges, e": {"Mo": 0.81, "P": -0.81}, "r²SCAN chemical potentials, in eV from the pure elements'": {"Mo-rich": {"Mo": 0.0, "P": -1.41}, "P-rich": {"Mo": -1.41, "P": 0.0}}}, "values": {"migration barrier, eV": {"r²SCAN": 1.45, "PBEsol": 1.32, "RPBE": 1.36, "optB86b-vdW": 1.35}, "solution energy, eV": {"r²SCAN": 6.63, "PBEsol": 6.79, "RPBE": 6.3, "optB86b-vdW": 6.54}, "highest saddle over the guest's own element, eV": {"r²SCAN": 8.08, "PBEsol": 8.11, "RPBE": 7.65, "optB86b-vdW": 7.89}, "directions": "That barrier is for travel within the (0 0 1) plane or any equivalent.", "migration barrier in all three dimensions, eV": {"r²SCAN": 1.77, "PBEsol": 1.68, "RPBE": 1.66, "optB86b-vdW": 1.63}, "with the guest never resting on a host atom's site": {"lowest such form over the lowest of all, eV": {"r²SCAN": 0.6, "PBEsol": 0.42, "RPBE": 0.66, "optB86b-vdW": 0.62}, "migration barrier from that form, eV": {"r²SCAN": 0.84, "PBEsol": 0.9, "RPBE": 0.7, "optB86b-vdW": 0.73}}, "agreement": "r²SCAN, PBEsol, RPBE and optB86b-vdW put the migration barrier from 1.32 to 1.45 eV, a spread of 9% of r²SCAN's value."}, "rates": {"about": "Each is log₁₀ of a rate in s⁻¹, as ν exp(−E/kT) with that functional's energy. ν is 6.9 THz, the frequency in a sine-shaped well of the limiting hop's r²SCAN height, length and mass. That leaves out the entropy and the number of equivalent hops, which can add two or more decades, and an error of 0.1 eV is 0.75 decades at 400 °C.", "one interstitial's passages over the highest saddle": {"100 °C": {"r²SCAN": -6.7, "PBEsol": -4.9, "RPBE": -5.5, "optB86b-vdW": -5.4}, "400 °C": {"r²SCAN": 2.0, "PBEsol": 3.0, "RPBE": 2.7, "optB86b-vdW": 2.8}, "800 °C": {"r²SCAN": 6.1, "PBEsol": 6.7, "RPBE": 6.5, "optB86b-vdW": 6.5}}}, "the lowest form, in r²SCAN": {"form": "The guest is on a site of Mo, 0.11 Å from its centre. Empty or shared site: P (2.3 Å from the guest). An atom of P (2.6 Å from the guest) lies off the sites, 2.15 Å from an atom of Mo. An atom of Mo (3.2 Å from the guest) lies off the sites, 2.15 Å from an atom of P.", "guest's nearest atoms' distances, Å": {"P": [2.49, 2.49, 2.49, 2.51, 2.51, 2.64]}, "guest's Bader charge, e": 1.29, "guest's Bader volume, Å³": 13.2, "guest's moment, μB": 0.0, "relaxation volume, Å³": 28.3, "atoms around the guest (x y z from it, Å)": "P 0.00 1.95 1.54; P 1.67 -1.05 -1.52; P -1.67 -1.05 -1.52; P 1.61 -0.97 1.66; P -1.61 -0.97 1.66; P -0.01 1.45 -2.21; Mo 0.00 3.12 -0.86; Mo 0.00 -0.01 3.24; Mo -3.26 -0.05 0.09; Mo 3.26 -0.05 0.09; Mo 1.62 -2.86 0.09; Mo -1.62 -2.86 0.09; Mo 0.00 -0.44 -3.27; Mo 2.03 2.79 0.24; Mo -2.03 2.80 0.24"}, "the highest saddle, in r²SCAN": {"on a hop in which": "an atom of P moves 1.69 Å", "that atom's nearest atoms' distances, Å": {"Mo": [2.18, 2.34, 2.42], "Nb": [2.23], "P": [2.49, 2.79, 2.81]}, "guest's nearest atoms' distances, Å": {"P": [2.23, 2.45, 2.5, 2.84], "Mo": [2.39, 2.43, 2.64, 2.77, 2.84]}, "guest's Bader charge, e": 0.81, "guest's Bader volume, Å³": 12.5, "guest's moment, μB": 0.0, "relaxation volume, Å³": 26.3, "atoms around the guest (x y z from it, Å)": "P 1.25 1.63 0.86; Mo 1.18 -1.59 -1.34; Mo -0.86 1.85 -1.31; P -0.61 -2.34 0.38; P -2.37 0.69 0.37; Mo 1.08 -1.34 2.01; Mo -0.79 1.73 2.01; P 0.95 0.59 -2.61; Mo -2.25 -1.25 -1.22; Mo -2.17 -1.20 1.95; Mo 2.64 1.62 -1.12"}, "path": {"about": "Energies here are r²SCAN's with the quicker settings, over form A, which is the lowest with the final ones. These hops can be repeated without end, and each round advances the guest by 2.8 Å along [1 -1 0] on average.", "forms": {"A": {"energy, eV": 0.0, "form": "The guest is on a site of Mo, 0.11 Å from its centre. Empty or shared site: P (2.3 Å from the guest). An atom of P (2.6 Å from the guest) lies off the sites, 2.15 Å from an atom of Mo. An atom of Mo (3.2 Å from the guest) lies off the sites, 2.15 Å from an atom of P."}, "B": {"energy, eV": 0.55, "form": "The guest lies off the sites, 0.98 Å from the nearest. Empty or shared site: P (1.0 Å from the guest). An atom of P (2.4 Å from the guest) lies off the sites, 2.22 Å from an atom of P."}, "C": {"energy, eV": 1.11, "form": "The guest lies off the sites, 1.44 Å from the nearest. Empty or shared site: P (1.4 Å from the guest). An atom of P (2.2 Å from the guest) lies off the sites, 2.14 Å from an atom of Mo."}}, "hops": [{"from": "B", "to": "C", "in which": "an atom of P moves 1.69 Å", "top, eV": 1.43}, {"from": "C", "to": "C", "in which": "the guest moves 0.97 Å", "top, eV": 1.4}, {"from": "C", "to": "B", "in which": "an atom of P moves 1.69 Å", "top, eV": 1.43}, {"from": "B", "to": "B", "in which": "the guest moves 1.64 Å", "top, eV": 1.06}]}, "run_times": ["r²SCAN relaxation of the perfect supercell, in our DFT code (128 atoms): 72 s on 16 vCPUs (AMD EPYC).", "r²SCAN single points at the full cutoff, on the fine mesh with a search for lower electronic states, and on the coarse mesh, in our DFT code (128 atoms): 1,116 s on 16 vCPUs (Intel Xeon).", "single points in PBEsol, RPBE, optB86b-vdW, in our DFT code (128 atoms): 131 s on 8 vCPUs (AMD EPYC).", "relaxations of a reference crystal or molecule in each functional, in our DFT code, 8 runs (1 to 8 atoms): 4 to 62 s each on 8 vCPUs (AMD EPYC).", "a search for forms and paths with the learned potential PET-OMat-S 1.0, which only proposes structures, 2 runs (129 atoms): 1,251 to 1,876 s each on 8 vCPUs (AMD EPYC, Intel Xeon).", "a stretch of the search for the lowest path, which is many r²SCAN relaxations and elastic bands, in our DFT code (129 atoms): 1,031 s on one H100.", "r²SCAN single points at the full cutoff, on the fine mesh with a search for lower electronic states, and on the coarse mesh, in our DFT code, 5 runs (129 atoms): 35 to 38 s each on one H100.", "single points in PBEsol, RPBE, optB86b-vdW, in our DFT code (129 atoms): 29 s on one H100."]}